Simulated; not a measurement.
{"material": "P-3m1 HfS₂(0001) on I-42d AgGaS₂(110)", "family": "junctions of semiconductors and insulators", "design": {"substrate": "AgGaS2", "film": "HfS2", "fit": 1}, "method": "One abrupt interface between two stoichiometric slabs in vacuum, at 0 K, with the film strained to the substrate. Indices are on the axes of each space group's standard setting. Each crystal was relaxed beforehand in r²SCAN+rVV10 in VASP. The learned potential PET-MAD ranked its faces and endings, and with D3 chose the arrangement, and but for magnetic metals and some other magnets set the film's thinning and inner displacements and each slab's far face, which DFT holds as they are. r²SCAN+rVV10 in our DFT code (PAW, 480 eV, dipole correction) relaxed up to 6 Å on each side of the interface, and the same atoms of each slab alone, for up to three pairs of endings. The values are those of the pair with the highest work of separation less the cost of its two cuts, which is the potential's less what the bare slabs gain in DFT. Band edges are those of the unstrained bulk crystals in HSE06, plus any spin–orbit shift from r²SCAN in VASP, lined up by the atoms' potentials in each slab's middle, and followed to the interface along any field there.", "check_against_measurements": {"summary": "The valence offsets were compared with published measurements on 103 pairs, whatever face was measured, and the conduction offsets on 40, many of them derived from measured gaps. They were 0.91 and 0.93 eV off (root mean square). Half of the valence offsets were within 0.38 eV, but 19 missed by over 1 eV, and the worst by 3.9 eV. Sorted afterwards, those with a face that is said to be made neutral by a partly filled plane, or with a warning of a field, did no better than predicting no change, and those with a gap of over 6 eV were about 1.2 eV off. The work and the dipole are unchecked. About a fifth of the library was added after this comparison: most of its magnets, ordered alloys and semimetals, every crystal of over 24 atoms, and those with Pr, Nd or a noble gas.", "properties": {"valence offset": {"bar": "missed, with a mean error in a change of 0.92 eV, against a bar of 0.35 and 1.76 for predicting no change", "least_change_taken_as_resolved": "0.95 eV"}, "conduction offset": {"bar": "missed, with a mean error in a change of 0.70 eV, against a bar of 0.35 and 1.42 for predicting no change", "least_change_taken_as_resolved": "0.95 eV"}}}, "known_limit": "Our DFT code often warns that a k-mesh, which is shifted off Γ, lacks the crystal's symmetry. For 107 bulk crystals with that warning, the HSE06 gaps were within 0.1 eV of VASP's. Its effect on the slabs is untested.", "warnings": ["Nothing tests how far the two crystals would react in time, or whether this interface could be grown. Other faces, endings or oxygen contents can give very different values."], "substrate": {"formula": "AgGaS2", "space_group": "I-42d", "lattice_lengths_A": [5.735, 5.735, 10.313], "face": "(110)", "cells_in_the_ending": 1, "outer_planes_before_relaxing": "AgGaS, S at 0.3 Å, AgGaS at 2.1 Å, S at 2.3 Å", "on_the_relaxed_bare_face": "each element's outermost atom lies at a depth of 0.0 Å for S, 1.0 Å for Ag and 1.0 Å for Ga", "hse06_gap_eV": 2.27, "r2scan_rvv10_gap_without_spin_orbit_coupling_eV": 1.56, "spin_orbit_coupling_included": true, "bare_ionisation_energy_eV": 6.52, "bare_electron_affinity_eV": 4.25}, "film": {"formula": "HfS2", "space_group": "P-3m1", "lattice_lengths_A": [3.63, 3.63, 5.885], "face": "(0001)", "cells_in_the_ending": 1, "outer_planes_before_relaxing": "S, Hf at 1.4 Å, S at 2.9 Å", "on_the_relaxed_bare_face": "each element's outermost atom lies at a depth of 0.0 Å for S and 1.4 Å for Hf", "note": "The lattice lengths are the unstrained crystal's, and the bare levels the strained film's.", "hse06_gap_eV": 1.85, "r2scan_rvv10_gap_without_spin_orbit_coupling_eV": 1.33, "spin_orbit_coupling_included": true, "bare_ionisation_energy_eV": 6.91, "bare_electron_affinity_eV": 5.07}, "fit": "7 cells of HfS₂(0001) on 2 of AgGaS₂(110), with [1-100] along [1-11], in 83.6 Å² and 172 atoms; the film is strained by +4.5% and +0.2% in the plane and −1.5% along its normal", "values": {"valence_offset_eV": -0.41, "conduction_offset_eV": -0.83, "work_of_separation_J_per_m2": 0.21, "shortest_distance_across_A": 3.27, "interface_dipole_eV": -0.01, "alignment": "staggered (type II), with the lower conduction edge in HfS₂ and the higher valence edge in AgGaS₂"}, "standard_errors": {}, "definitions": {"valence_offset_eV": "The film's valence edge less the substrate's.", "conduction_offset_eV": "The film's conduction edge less the substrate's.", "work_of_separation_J_per_m2": "The energy to part the interface into two relaxed slabs, with the film still strained.", "shortest_distance_across_A": "The shortest distance between an atom of the substrate and one of the film.", "interface_dipole_eV": "How far joining raises the film's levels against the substrate's, from where a common vacuum level puts them."}, "search": ["the learned potential PET-MAD, with D3's dispersion, relaxed 32 placings, and has a work of separation of 0.23 J/m² for this one", "AgGaS₂ ends, before relaxing and in one cell of its face, in AgGaS, S at 0.3 Å, AgGaS at 2.1 Å, S at 2.3 Å", "HfS₂ ends, before relaxing and in one cell of its face, in S, Hf at 1.4 Å, S at 2.9 Å"], "other_endings": [], "bonding": "shortest distance across 3.27 Å (S–S, the film's atom first); contacts within 1.17 times their covalent radii and 0.7 Å of both atoms' shortest: none", "structure": {"cell_A": [[6.56, 0.0, 0.0], [-3.094, 12.75, 0.0], [0.0, 0.0, 57.6]], "symbols": "S Ag Ga S S Ag Ga S S Ag Ga S S Ag Ga S S Ag Ga S S Ag Ga S S Ag Ga S S Ag Ga S S Ag Ga S S Ag Ga S S Ag Ga S S Ag Ga S S Ag Ga S S Ag Ga S S Ag Ga S S Ag Ga S S Ag Ga S S Ag Ga S S Ag Ga S S Ag Ga S S Ag Ga S S Ag Ga S S Hf S S Hf S S Hf S S Hf S S Hf S S Hf S S Hf S S Hf S S Hf S S Hf S S Hf S S Hf S S Hf S S Hf S S Hf S S Hf S S Hf S S Hf S S Hf S S Hf S S Hf S S Hf S S Hf S S Hf S S Hf S S Hf S S Hf S S Hf S", "substrate_atoms": 88, "positions_from_the_learned_potential_A": [[2.85, 5.71, 6.66], [2.27, 3.53, 7.64], [6.1, 0.16, 7.69], [0.04, 2.32, 7.32], [-0.56, 5.52, 9.08], [0.41, 12.63, 8.97], [5.77, 3.25, 9.21], [3.64, 2.44, 9.43], [0.32, 2.53, 11.09], [6.54, 0.02, 11.27], [2.5, 3.18, 11.25], [2.63, 5.46, 11.36], [3.42, 2.27, 13.12], [-0.77, 3.19, 13.27], [3.28, -0.0, 13.27], [-0.44, 5.7, 13.43], [2.84, 5.7, 15.15], [2.51, 3.19, 15.3], [0.0, 0.0, 15.3], [0.14, 2.27, 15.45], [-0.63, 5.46, 17.17], [3.28, 0.0, 17.33], [-0.77, 3.19, 17.33], [3.61, 2.51, 17.48], [0.33, 2.51, 19.2], [0.0, 0.0, 19.35], [2.51, 3.19, 19.35], [2.65, 5.46, 19.51], [3.42, 2.27, 21.23], [-0.77, 3.19, 21.38], [3.28, -0.0, 21.38], [-0.44, 5.7, 21.54], [2.84, 5.71, 23.27], [2.48, 3.19, 23.4], [0.01, 0.01, 23.41], [0.12, 2.28, 23.57], [-0.59, 5.46, 25.26], [0.35, 12.54, 25.63], [5.73, 3.19, 25.47], [3.58, 2.4, 25.58], [0.27, 2.62, 27.37], [6.23, 0.18, 27.1], [2.26, 3.57, 26.97], [2.63, 5.47, 27.9], [1.3, 12.08, 6.66], [0.72, 9.91, 7.64], [4.55, 6.54, 7.69], [-1.5, 8.69, 7.32], [-2.11, 11.9, 9.08], [1.96, 6.26, 8.97], [4.22, 9.62, 9.21], [2.09, 8.81, 9.43], [-1.23, 8.91, 11.09], [4.99, 6.39, 11.27], [0.95, 9.56, 11.25], [1.08, 11.84, 11.36], [1.88, 8.64, 13.12], [-2.32, 9.56, 13.27], [1.73, 6.38, 13.27], [-1.99, 12.07, 13.43], [1.29, 12.07, 15.15], [0.96, 9.56, 15.3], [-1.55, 6.38, 15.3], [-1.4, 8.64, 15.45], [-2.18, 11.83, 17.17], [1.73, 6.38, 17.33], [4.24, 9.56, 17.33], [2.07, 8.89, 17.48], [-1.21, 8.89, 19.2], [-1.55, 6.38, 19.35], [0.96, 9.56, 19.35], [1.1, 11.83, 19.51], [1.88, 8.64, 21.23], [-2.32, 9.56, 21.38], [1.73, 6.38, 21.38], [-1.99, 12.07, 21.54], [1.3, 12.08, 23.27], [0.94, 9.56, 23.4], [-1.54, 6.38, 23.41], [-1.43, 8.65, 23.57], [-2.12, 11.83, 25.24], [1.88, 6.16, 25.62], [4.18, 9.57, 25.45], [2.03, 8.79, 25.58], [-1.29, 9.01, 27.35], [4.68, 6.56, 27.14], [0.7, 9.97, 26.97], [1.09, 11.86, 27.92], [1.5, 12.34, 50.94], [0.36, 10.52, 49.54], [2.52, 10.53, 48.15], [1.44, 12.37, 45.14], [0.31, 10.55, 43.74], [2.48, 10.56, 42.34], [1.44, 12.37, 39.34], [0.31, 10.55, 37.94], [2.48, 10.56, 36.55], [1.38, 12.42, 33.54], [0.25, 10.58, 32.18], [2.42, 10.58, 30.78], [4.64, 3.23, 50.94], [3.5, 1.41, 49.54], [5.67, 1.43, 48.15], [4.59, 3.26, 45.14], [3.46, 1.45, 43.74], [5.63, 1.45, 42.34], [4.59, 3.26, 39.34], [3.46, 1.45, 37.94], [5.63, 1.45, 36.55], [4.54, 3.3, 33.49], [3.39, 1.47, 32.13], [5.56, 1.46, 30.72], [1.34, 1.41, 50.94], [-2.9, 12.34, 49.54], [-0.73, 12.35, 48.15], [1.28, 1.44, 45.14], [-2.94, 12.37, 43.74], [-0.78, 12.38, 42.34], [1.28, 1.44, 39.34], [-2.94, 12.37, 37.94], [-0.78, 12.38, 36.55], [1.22, 1.49, 33.51], [-3.01, 12.4, 32.16], [-0.85, 12.4, 30.76], [4.7, 6.88, 50.94], [3.56, 5.06, 49.54], [-0.84, 5.07, 48.15], [4.64, 6.91, 45.14], [3.51, 5.09, 43.74], [-0.88, 5.09, 42.34], [4.64, 6.91, 39.34], [3.51, 5.09, 37.94], [-0.88, 5.09, 36.55], [4.59, 6.91, 33.53], [3.45, 5.12, 32.1], [-0.94, 5.15, 30.7], [1.39, 5.06, 50.94], [0.25, 3.24, 49.54], [2.42, 3.25, 48.15], [1.33, 5.08, 45.14], [0.2, 3.27, 43.74], [2.37, 3.27, 42.34], [1.33, 5.08, 39.34], [0.2, 3.27, 37.94], [2.37, 3.27, 36.55], [1.28, 5.09, 33.5], [0.13, 3.29, 32.09], [2.31, 3.29, 30.7], [-1.81, 10.52, 50.94], [3.61, 8.7, 49.54], [-0.78, 8.71, 48.15], [-1.87, 10.55, 45.14], [3.56, 8.73, 43.74], [-0.83, 8.74, 42.34], [-1.87, 10.55, 39.34], [3.56, 8.73, 37.94], [-0.83, 8.74, 36.55], [-1.92, 10.59, 33.57], [3.5, 8.77, 32.19], [-0.89, 8.78, 30.78], [1.44, 8.7, 50.94], [0.3, 6.88, 49.54], [2.47, 6.89, 48.15], [1.39, 8.73, 45.14], [0.26, 6.91, 43.74], [2.43, 6.92, 42.34], [1.39, 8.73, 39.34], [0.26, 6.91, 37.94], [2.43, 6.92, 36.55], [1.33, 8.75, 33.56], [0.2, 6.94, 32.14], [2.37, 6.99, 30.76]], "relaxed_positions_A": [[2.85, 5.71, 6.66], [2.27, 3.53, 7.64], [6.1, 0.16, 7.69], [0.04, 2.32, 7.32], [-0.56, 5.52, 9.08], [0.41, 12.63, 8.97], [5.77, 3.25, 9.21], [3.64, 2.44, 9.43], [0.32, 2.53, 11.09], [6.54, 0.02, 11.27], [2.5, 3.18, 11.25], [2.63, 5.46, 11.36], [3.42, 2.27, 13.12], [-0.77, 3.19, 13.27], [3.28, 0.0, 13.27], [-0.44, 5.7, 13.43], [2.84, 5.7, 15.15], [2.51, 3.19, 15.3], [0.0, 0.0, 15.3], [0.14, 2.27, 15.45], [-0.63, 5.46, 17.17], [3.28, 0.0, 17.33], [-0.77, 3.19, 17.33], [3.61, 2.51, 17.48], [0.33, 2.51, 19.2], [0.0, 0.0, 19.35], [2.51, 3.19, 19.35], [2.65, 5.46, 19.51], [3.42, 2.27, 21.23], [-0.77, 3.19, 21.38], [3.28, 0.0, 21.38], [-0.44, 5.7, 21.54], [2.83, 5.72, 23.28], [2.49, 3.2, 23.4], [0.0, 0.01, 23.4], [0.13, 2.28, 23.57], [-0.59, 5.45, 25.25], [0.34, 12.54, 25.65], [5.74, 3.19, 25.45], [3.6, 2.39, 25.56], [0.27, 2.62, 27.37], [6.22, 0.18, 27.08], [2.27, 3.56, 26.95], [2.64, 5.45, 27.91], [1.3, 12.08, 6.66], [0.72, 9.91, 7.64], [4.55, 6.54, 7.69], [-1.5, 8.69, 7.32], [-2.11, 11.9, 9.08], [1.96, 6.26, 8.97], [4.22, 9.62, 9.21], [2.09, 8.81, 9.43], [-1.23, 8.91, 11.09], [4.99, 6.39, 11.27], [0.95, 9.56, 11.25], [1.08, 11.84, 11.36], [1.88, 8.64, 13.12], [-2.32, 9.56, 13.27], [1.73, 6.38, 13.27], [-1.99, 12.07, 13.43], [1.29, 12.07, 15.15], [0.96, 9.56, 15.3], [-1.55, 6.38, 15.3], [-1.4, 8.64, 15.45], [-2.18, 11.83, 17.17], [1.73, 6.38, 17.33], [4.24, 9.56, 17.33], [2.07, 8.89, 17.48], [-1.21, 8.89, 19.2], [-1.55, 6.38, 19.35], [0.96, 9.56, 19.35], [1.1, 11.83, 19.51], [1.88, 8.64, 21.23], [-2.32, 9.56, 21.38], [1.73, 6.38, 21.38], [-1.99, 12.07, 21.54], [1.29, 12.09, 23.28], [0.94, 9.58, 23.39], [-1.54, 6.38, 23.4], [-1.42, 8.65, 23.57], [-2.13, 11.83, 25.23], [1.88, 6.17, 25.64], [4.18, 9.56, 25.43], [2.03, 8.78, 25.57], [-1.29, 9.01, 27.35], [4.67, 6.57, 27.11], [0.71, 9.96, 26.94], [1.1, 11.85, 27.92], [1.5, 12.34, 50.96], [0.36, 10.52, 49.56], [2.53, 10.53, 48.17], [1.44, 12.37, 45.16], [0.31, 10.55, 43.76], [2.48, 10.56, 42.36], [1.44, 12.37, 39.36], [0.31, 10.55, 37.96], [2.48, 10.56, 36.57], [1.38, 12.42, 33.56], [0.25, 10.58, 32.19], [2.42, 10.58, 30.79], [4.65, 3.23, 50.96], [3.51, 1.41, 49.56], [5.67, 1.43, 48.17], [4.59, 3.26, 45.16], [3.46, 1.45, 43.76], [5.63, 1.45, 42.36], [4.59, 3.26, 39.36], [3.46, 1.45, 37.96], [5.63, 1.45, 36.57], [4.53, 3.29, 33.51], [3.38, 1.47, 32.13], [5.56, 1.46, 30.72], [1.34, 1.41, 50.96], [-2.89, 12.34, 49.56], [-0.73, 12.35, 48.17], [1.28, 1.44, 45.16], [-2.94, 12.37, 43.76], [-0.77, 12.38, 42.36], [1.28, 1.44, 39.36], [-2.94, 12.37, 37.96], [-0.77, 12.38, 36.57], [1.21, 1.49, 33.53], [-3.01, 12.4, 32.16], [-0.85, 12.39, 30.76], [4.7, 6.88, 50.96], [3.56, 5.06, 49.56], [-0.83, 5.07, 48.17], [4.64, 6.91, 45.16], [3.51, 5.09, 43.76], [-0.88, 5.09, 42.36], [4.64, 6.91, 39.36], [3.51, 5.09, 37.96], [-0.88, 5.09, 36.57], [4.59, 6.91, 33.56], [3.45, 5.12, 32.12], [-0.94, 5.15, 30.71], [1.39, 5.06, 50.96], [0.25, 3.24, 49.56], [2.42, 3.25, 48.17], [1.34, 5.08, 45.16], [0.21, 3.27, 43.76], [2.38, 3.27, 42.36], [1.34, 5.08, 39.36], [0.21, 3.27, 37.96], [2.38, 3.27, 36.57], [1.28, 5.09, 33.52], [0.13, 3.29, 32.09], [2.32, 3.29, 30.72], [-1.81, 10.52, 50.96], [3.61, 8.7, 49.56], [-0.78, 8.71, 48.17], [-1.86, 10.55, 45.16], [3.57, 8.73, 43.76], [-0.82, 8.74, 42.36], [-1.86, 10.55, 39.36], [3.57, 8.73, 37.96], [-0.82, 8.74, 36.57], [-1.92, 10.59, 33.58], [3.51, 8.76, 32.2], [-0.89, 8.78, 30.78], [1.45, 8.7, 50.96], [0.31, 6.88, 49.56], [2.47, 6.89, 48.17], [1.39, 8.73, 45.16], [0.26, 6.91, 43.76], [2.43, 6.92, 42.36], [1.39, 8.73, 39.36], [0.26, 6.91, 37.96], [2.43, 6.92, 36.57], [1.32, 8.75, 33.58], [0.2, 6.94, 32.16], [2.37, 6.98, 30.78]], "largest_force_eV_per_A": 0.015}, "run_times": ["structure search with the learned potential PET-MAD and D3 (172 atoms): 270 s on 16 vCPUs (Intel Xeon).", "r²SCAN+rVV10 potentials and edges of a bulk crystal in our DFT code, 2 runs (3 to 8 atoms): 5 to 6 s each on 16 vCPUs (AMD EPYC).", "HSE06 band edges of a bulk crystal in our DFT code, 2 runs (3 to 8 atoms): 8 to 11 s each on 16 vCPUs (AMD EPYC).", "r²SCAN+rVV10 relaxation of a slab in our DFT code, 3 runs (84 to 172 atoms): 48 to 1,097 s each on 16 vCPUs (AMD EPYC, Intel Xeon).", "r²SCAN+rVV10 single point of a slab in our DFT code, 3 runs (84 to 172 atoms): 42 to 328 s each on 16 vCPUs (AMD EPYC)."]}